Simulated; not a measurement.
{"film": "amorphous InGaZnO₄ (cooled at 3 K/ps)", "defect": "one H in an oxygen vacancy", "series": "Single H atoms in oxygen vacancies in amorphous InGaZnO₄ (cooled at 3 K/ps), from site to site", "method": "Plane-wave PAW DFT in our DFT code, at the one k-point (¼, ¼, ¼) and at the film's own fixed lattice. r²SCAN found the structures, with the middle of a smooth cutoff at 330 eV in the searches and then at 540 eV. HSE06, DD-PBE0 and HISS are single points at those structures, at 510 eV. DD-PBE0 has 1/ε∞ = 0.275 of exact exchange, by the film's calculated ε∞, and HISS is a double range-separated hybrid. An even number of electrons was relaxed without spin, and then tested for a lower magnetic state in r²SCAN, but in the hybrids only at saddles with a narrow gap. \"HSE06, relaxed\" is no single point, but has each structure converged again in HSE06. At each charge DFT relaxed starting structures about the site, and for a full shell that stayed there a learned potential proposed more. The lowest form at the site was taken, which needn't be the lowest in the cell. Where hops were searched, it then settled, step by step, into any lower minimum that it reaches with its electrons kept, either over less than 0.2 eV or, if that minimum is no hop away, by a way no higher than its lowest hop. Values are for the settled form unless they say otherwise. Only forms with the H on metal were searched, and a hydroxyl beside trapped electrons may lie lower. Further electrons count as the defect's if a metal within 4.2 Å of the H has a good share of them, so their trap may be a new bond beside it. Some starts at −1 moved metals or an O by 1 to 3 Å to make room for one, and how fast such a form arises is unknown. The learned potential followed up only the first round of those starts, and only where that gave a new or lower form. A hop moves an O or H by over 1.5 Å to another site, or changes what an H is bonded to. It keeps any trapped electrons at every minimum and saddle on its way, and in r²SCAN has a barrier back of at least 0.15 eV. Its barrier is r²SCAN's highest saddle over the start, with no zero-point energy or correction for images. Where it has several, those within 0.1 eV of that one were tested too, and some lower ones, as where its prefactor is large. Its rate adds the waiting time over any of them that lengthens the wait by a quarter or more in some method. An untested one may still be the slowest. A rate is along that one way, and counts no time in any minimum but the start. A hop's end may fall further. A single hop may be undone, so these aren't the activation energies of diffusion. Climbing-image nudged elastic bands (NEBs) ran towards the likeliest neighbouring minima. A saddle was sought at each hump, and any that converged was relaxed down both sides, until saddles, or NEBs with no hump, joined the two ends, or a few rounds had run. The lowest hops found are given, with each sort of end in turn. Rates are from harmonic transition-state theory with quantum modes and no thermal expansion, times Skodje and Truhlar's tunnelling factor for a parabolic barrier. A prefactor is one saddle's rate divided by exp(−barrier/kT), so it includes the zero-point energy, which the barrier leaves out. Every method's rate has r²SCAN's prefactor, in which any other mode within 15 cm⁻¹ of zero counts as 15. The modes are the whole cell's, at the lower cutoff. Structures and charges are r²SCAN's. In, Ga and Zn count as bonded to O within 2.65, 2.35 and 2.5 Å, and to H within 2.45, 2.2 and 2.25. A bond to O is broken or made if it passes that by 0.15 Å on both sides. Coordinates are in Å from the O, the vacant site, the H or the middle of two H.", "film's_making": "The film is modelled by 8 cubic, periodic and stoichiometric cells of 168 atoms, with no surface and no hydrogen of their own. A learned potential cooled each from a melt, at 3 K/ps from 1,900 to 700 K, at no pressure. r²SCAN relaxed the cells to zero pressure, though a cube keeps a shear stress of about 1 GPa, and aged them: it put a vacancy (neutral, and +2) or a proton at each O, or a hydride beside each metal atom, relaxed, undid that and relaxed again, and kept any form that was over 0.04 eV lower with no O–O or metal–metal bond. A wider search can still find lower ones. A sputtered or ALD film isn't made so, and its structure may differ.", "known_errors": "At 34 sites r²SCAN's search was repeated with twice the effort and another seed. Of their 50 lowest barriers, 37 stayed within 0.05 eV. The rest moved by a median of 24%, and three several-fold, mostly as the defect began in another form. At the full cutoff and with opposite finite differences, 12 hops' r²SCAN prefactors moved by 0.08 of a decade (root mean square; 20%), but the harmonic approximation itself wasn't tested. Converged again in cells eight times as large, in r²SCAN at the lower cutoff, 61 barriers moved by 0.10 eV (root mean square; 12% of their mean), and most where the defect rearranges the film widely. Nine more had saddles whose filled level lay over r²SCAN's conduction edge or within 0.3 eV of it, and at least four of those ionised. Even with their electrons kept at the defect, the nine fell by 25% on average (17% in HSE06 at those structures), and two by over 75%. At the same structures, 31 r²SCAN barriers differed in VASP by 0.05 eV (root mean square; 6%). Against the RPA at the same structures, 36 barriers of defects with H were on average 12% lower in r²SCAN, and 7 to 8% in HSE06 and DD-PBE0, while HISS's scattered by 12%. For 24 of bare vacancies, the root mean square difference was 5% in HSE06 and DD-PBE0, 10% in r²SCAN and 14% in HISS.", "lab_check": "We found no measured barrier or rate that is known to be this defect's, so these values are unchecked. Models of films' anneals and transistors' drift that were built on like calculations have missed their tests against measurements.", "cell": {"atoms": "In24 Ga24 Zn24 O96", "side_Å": 12.86, "film's_density_g/cm³": 5.88}, "site": "cell 1, site 140 (GaZn2), an O that was chosen at random, apart from its cell's others", "charges": [{"charge": "+1", "start": {"vacant_O_site_in_the_perfect_film": {"its_metals_(and_how_many_O_each_has)": "Ga at 1.80 Å (4 O), Zn at 1.94 Å (4 O), Zn at 1.95 Å (4 O)", "Bader_charge_e": -1.29, "electron's_potential_energy_over_the_mean_at_O_eV": 0.39}, "hydrogen_is": "H on metal", "hydrogen": [{"nearest_O_Å": 2.519, "its_metals": "Ga at 1.56 Å (3 O), Zn at 2.23 Å (4 O)", "Bader_charge_e": -0.41}]}, "search": "36 relaxations at neighbouring places, 27 NEBs and 37 saddles", "hops": [{"hop": "from H on metal to a hydroxyl", "saddles_on_the_way": 2, "H_moves_Å": [2.01], "film's_change": {"furthest_move": "Zn by 0.83 Å", "move_over_0.5_Å": "1 Zn and 1 O", "bonds_broken": "1 Zn–O", "bonds_made": "1 Zn–O"}, "saddle": {"its_unstable_mode_moves_most": "H", "hydrogen": [{"nearest_O_Å": 1.38, "next_O_Å": 2.49, "between_those_O_Å": 2.81, "nearest_O's_metals": "Ga at 1.93 Å (4 O), Ga at 1.99 Å (4 O), In at 2.28 Å (5 O)", "its_metals": "Ga at 1.90 Å (3 O), Zn at 2.03 Å (3 O)", "Bader_charge_e": 0.09}], "atoms_within_3.5_Å_of_the_moving_H_xyz": "H 0.00 0.00 0.00; O 1.04 0.00 -0.90; Ga -0.25 0.68 1.75; Zn -1.71 -1.00 0.48; Ga 0.81 1.89 -1.23; O 1.67 0.35 1.82; Ga 2.47 -0.47 0.39; O -1.09 2.15 -1.29; O -2.33 -0.69 -1.31; O -0.61 -2.69 0.83; Ga -2.01 0.86 -2.29; O 2.13 -2.25 0.77; O 1.76 2.68 0.08; O -0.44 -0.62 3.13; In 1.14 -1.07 -2.92; Zn -2.36 2.38 0.39; O -0.08 2.50 2.32; O -0.08 -2.60 -2.24", "imaginary_wavenumber_cm⁻¹": 1284}, "end": {"hydrogen_is": "a hydroxyl", "hydrogen": [{"nearest_O_Å": 0.982, "next_O_Å": 2.71, "between_those_O_Å": 2.83, "nearest_O's_metals": "Ga at 2.01 Å (4 O), Ga at 2.09 Å (4 O), In at 2.31 Å (5 O)", "Bader_charge_e": 0.56}], "trapped_electrons": {"of_the_highest_filled_level": "Ga with 3 O has 21% (and gains 0.78 e), Zn with 3 O has 13% (and gains 0.31 e)", "closest_of_those_metals": "Ga–Zn at 2.47 Å, against 3.01 in the perfect film"}}, "end_over_the_start_eV": {"r²SCAN": 0.68, "HSE06": 0.66, "DD-PBE0": 0.69, "HISS": 0.83, "HSE06, relaxed": 0.66}, "barrier_eV": {"r²SCAN": 1.29, "HSE06": 1.37, "DD-PBE0": 1.42, "HISS": 1.62, "HSE06, relaxed": 1.37}, "barrier's_range_across_methods": {"eV": 0.33, "percent_of_their_mean": 23}, "zero-point_change_eV": -0.06, "rates": {"100 °C": {"prefactor_THz": 35.0, "log10_of_the_rate_per_second": {"r²SCAN": -3.9, "HSE06": -5.0, "DD-PBE0": -5.6, "HISS": -8.3, "HSE06, relaxed": -5.0}, "range_in_decades": 4.4, "H's_rate_over_D's": 4.2}, "250 °C": {"prefactor_THz": 11.0, "log10_of_the_rate_per_second": {"r²SCAN": 0.6, "HSE06": -0.2, "DD-PBE0": -0.6, "HISS": -2.5, "HSE06, relaxed": -0.2}, "range_in_decades": 3.2, "H's_rate_over_D's": 2.3}, "400 °C": {"prefactor_THz": 7.0, "log10_of_the_rate_per_second": {"r²SCAN": 3.2, "HSE06": 2.6, "DD-PBE0": 2.2, "HISS": 0.7, "HSE06, relaxed": 2.6}, "range_in_decades": 2.5, "H's_rate_over_D's": 1.9}}}, {"hop": "from H on metal to a hydroxyl", "saddles_on_the_way": 1, "H_moves_Å": [1.7], "film's_change": {"furthest_move": "Ga by 0.95 Å", "move_over_0.5_Å": "1 Ga", "bonds_broken": "1 Ga–O", "bonds_made": "1 Ga–O"}, "saddle": {"its_unstable_mode_moves_most": "H", "hydrogen": [{"nearest_O_Å": 1.31, "next_O_Å": 2.56, "between_those_O_Å": 2.95, "nearest_O's_metals": "Ga at 1.93 Å (4 O), Zn at 1.99 Å (4 O), In at 2.37 Å (5 O)", "its_metals": "Ga at 1.97 Å (3 O), Zn at 2.10 Å (4 O)", "Bader_charge_e": 0.15}], "atoms_within_3.5_Å_of_the_moving_H_xyz": "H 0.00 0.00 0.00; O -0.67 -0.59 -0.96; Ga 0.90 0.59 1.65; Zn -0.98 -1.75 0.63; Zn -0.97 2.21 0.50; Ga -0.61 0.86 -2.24; O 0.34 2.16 -1.33; O 2.74 -0.02 -1.19; O 0.74 -2.78 0.91; O -1.99 -0.91 2.15; Ga 2.24 1.79 -1.30; O -2.80 1.59 0.01; O 2.82 0.24 1.68; O -1.53 1.73 2.36; O 0.82 -0.66 3.13; O 0.61 -0.11 -3.40; Ga -2.97 0.65 1.66", "imaginary_wavenumber_cm⁻¹": 1374}, "end": {"hydrogen_is": "a hydroxyl", "hydrogen": [{"nearest_O_Å": 0.972, "next_O_Å": 2.64, "between_those_O_Å": 3.27, "nearest_O's_metals": "Zn at 1.96 Å (4 O), In at 2.16 Å (6 O)", "Bader_charge_e": 0.56}], "trapped_electrons": {"of_the_highest_filled_level": "Ga with 3 O has 25% (and gains 0.82 e), Zn with 4 O has 10% (and gains 0.16 e)", "closest_of_those_metals": "Ga–Zn at 2.57 Å, against 2.83 in the perfect film"}}, "end_over_the_start_eV": {"r²SCAN": 0.55, "HSE06": 0.58, "DD-PBE0": 0.62, "HISS": 0.84, "HSE06, relaxed": 0.57}, "barrier_eV": {"r²SCAN": 1.3, "HSE06": 1.4, "DD-PBE0": 1.46, "HISS": 1.73, "HSE06, relaxed": 1.4}, "barrier's_range_across_methods": {"eV": 0.43, "percent_of_their_mean": 29}, "zero-point_change_eV": -0.11, "rates": {"100 °C": {"prefactor_THz": 720.0, "log10_of_the_rate_per_second": {"r²SCAN": -2.8, "HSE06": -4.1, "DD-PBE0": -4.8, "HISS": -8.5, "HSE06, relaxed": -4.1}, "range_in_decades": 5.8, "H's_rate_over_D's": 5.6}, "250 °C": {"prefactor_THz": 140.0, "log10_of_the_rate_per_second": {"r²SCAN": 1.6, "HSE06": 0.6, "DD-PBE0": 0.1, "HISS": -2.5, "HSE06, relaxed": 0.7}, "range_in_decades": 4.1, "H's_rate_over_D's": 2.5}, "400 °C": {"prefactor_THz": 78.0, "log10_of_the_rate_per_second": {"r²SCAN": 4.1, "HSE06": 3.4, "DD-PBE0": 3.0, "HISS": 0.9, "HSE06, relaxed": 3.4}, "range_in_decades": 3.2, "H's_rate_over_D's": 2.0}}}, {"hop": "H moves among the metals", "saddles_on_the_way": 1, "H_moves_Å": [3.75], "film's_change": {"furthest_move": "Ga by 0.65 Å", "move_over_0.5_Å": "1 Ga and 1 O", "bonds_made": "1 Ga–O"}, "saddle": {"its_unstable_mode_moves_most": "H", "hydrogen": [{"nearest_O_Å": 2.285, "its_metals": "Ga at 1.59 Å (3 O), In at 1.87 Å (4 O), Zn at 2.21 Å (4 O)", "Bader_charge_e": -0.42}], "atoms_within_3.5_Å_of_the_moving_H_xyz": "H 0.00 0.00 0.00; Ga 1.30 -0.31 -0.85; In -1.13 1.15 0.95; Zn -0.84 -1.95 0.61; O 1.05 -2.03 -0.09; O -1.77 1.03 -1.12; O -0.82 -0.60 2.12; O 1.45 1.54 -1.20; O -1.75 -1.86 -1.30; O -0.26 3.07 0.61; Zn 2.32 -1.58 1.43; Zn -1.06 1.33 -2.93; O 2.90 -0.76 -1.67; Ga -2.90 -0.41 -1.80; O 3.35 0.17 0.90", "imaginary_wavenumber_cm⁻¹": 256}, "end": {"hydrogen_is": "H on metal", "hydrogen": [{"nearest_O_Å": 2.467, "its_metals": "Ga at 1.77 Å (4 O), In at 1.90 Å (4 O)", "Bader_charge_e": -0.45}]}, "end_over_the_start_eV": {"r²SCAN": 1.2, "HSE06": 1.21, "DD-PBE0": 1.22, "HISS": 1.32, "HSE06, relaxed": 1.2}, "barrier_eV": {"r²SCAN": 2.21, "HSE06": 2.2, "DD-PBE0": 2.21, "HISS": 2.3, "HSE06, relaxed": 2.2}, "barrier's_range_across_methods": {"eV": 0.1, "percent_of_their_mean": 5}, "zero-point_change_eV": 0.01, "rates": {"100 °C": {"prefactor_THz": 1.7, "log10_of_the_rate_per_second": {"r²SCAN": -17.6, "HSE06": -17.5, "DD-PBE0": -17.7, "HISS": -18.8, "HSE06, relaxed": -17.4}, "range_in_decades": 1.4, "H's_rate_over_D's": 1.2}, "250 °C": {"prefactor_THz": 1.9, "log10_of_the_rate_per_second": {"r²SCAN": -9.0, "HSE06": -8.9, "DD-PBE0": -9.0, "HISS": -9.9, "HSE06, relaxed": -8.9}, "range_in_decades": 1.0, "H's_rate_over_D's": 1.2}, "400 °C": {"prefactor_THz": 2.1, "log10_of_the_rate_per_second": {"r²SCAN": -4.2, "HSE06": -4.1, "DD-PBE0": -4.3, "HISS": -4.9, "HSE06, relaxed": -4.1}, "range_in_decades": 0.8, "H's_rate_over_D's": 1.2}}}]}], "note_on_the_runs": "A run of rough relaxations has up to four, with the time of all and the steps of the longest.", "run_times": ["rough r²SCAN relaxations of a search, in our DFT code, 9 runs (168 atoms): 285 to 506 s each on 8 vCPUs (AMD EPYC).", "rough r²SCAN bands, with their saddles and descents, in our DFT code, 27 runs (168 atoms): 224 to 2,004 s each on 8 vCPUs (AMD EPYC).", "r²SCAN saddle search and single point, in our DFT code, 3 runs (168 atoms): 248 to 265 s each on 8 vCPUs (AMD EPYC).", "single points in HSE06, DD-PBE0, HISS, with the search for lower states, in our DFT code, 6 runs (168 atoms): 39 to 49 s each on one H200.", "HSE06 saddle search and single point, in our DFT code, 3 runs (168 atoms): 26 to 41 s each on one H200.", "r²SCAN relaxation and single point, in our DFT code, 3 runs (168 atoms): 207 to 241 s each on 8 vCPUs (AMD EPYC).", "HSE06 relaxation and single point, in our DFT code, 3 runs (168 atoms): 21 to 27 s each on one H200.", "the whole cell's rough r²SCAN force constants, by finite differences, in our DFT code, 4 runs (168 atoms): 167 to 208 s each on one H200."]}